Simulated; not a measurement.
{"property": "nucleation of a metal on a surface: a small cluster, flat against heaped", "metal": "Mo", "atoms": 5, "substrate": "Ta(110)", "series": ["Mo clusters on Ta(110), by the number of atoms", "Clusters of 5 atoms on Ta(110), by the metal", "Clusters of 5 Mo atoms, by the substrate"], "slab": "The slab was cut from the bulk crystal, and its lowest 48 atoms are held. Its cell has 96 atoms.", "method": "Plane-wave PAW DFT, with a dipole correction, a 3×3 k-mesh and 0.15 eV of Gaussian smearing, from which the energies are extrapolated to none. r²SCAN+rVV10 (cutoff 450 eV) chose the structures. RPBE (420 eV) and PBEsol (420 eV) relaxed those again wherever they give a value, with no wider search. Each of these has its own lattice constant. In the DFT code each final energy had a search for lower electronic states with collinear spins, which doesn't try every magnetic order. There is no spin–orbit, zero-point or thermal term, and no vibrations were calculated. The free atom is in each method's lowest state, which needn't be the real atom's.", "search": "The learned potentials PET-MAD-S v1.6.0 and PET-OMat-S v1.0.0 (with D3) relaxed 200 random, grown and altered starts, and any that split or came within 4.3 Å of its periodic image was dropped. r²SCAN+rVV10 at 450 eV on a 2×2 k-mesh shifted off Γ began to relax 13 of their low structures, and went on with 5, of which 3 had the full settings. A potential also chose some of the relaxations' steps, but every structure here ends on DFT's own forces (at most 0.06 eV/Å, or 0.08 in the other relaxed methods).", "definitions": "A cluster is heaped if an atom sits on top of others, or stands over 1.2 Å above one and clearly further from the slab, so an upright one counts. Any other is called flat, and can be tilted, puckered or even three-dimensional. Either may be a saddle. One under which a bond of the slab has parted counts apart, as reacted. Reactions, alloying and defects weren't searched for. But for their difference, the energies are of the lower of flat and heaped, and a positive binding is a gain.", "known_errors": "This method missed our own marks against measurements. In r²SCAN+rVV10, dimers' binding on metals had a median error of 47% (0.09 eV; always guessing the measured median gives 34%), too strong in 6 of 14, with the right sign in 10 of 11 changes over 0.1 eV. Lone atoms' binding, nearly all on metals, had a median error of 26% (0.53 eV; always guessing the measured median gives 15%), too strong in 21 of 26, with the right sign in 48 of 62 changes over 0.1 eV. Whether the flat cluster of six is the lower gave the observed wetting in 50 of 59 pairs, and wrongly said 'wets' in 9 and 'does not wet' in 0, while guessing that metals alone are wetted gets 50. No nitride, silica or passivated face was among these. A search of twice the effort from another seed, on 25 random pairs of this sort, ended over 0.1 eV lower for 8 of 129 structures and as much higher for 1 (by at most 1.2 eV, or 11% of that one's binding against free atoms). It found 6 forms that the first hadn't, and missed 3. With a denser mesh (and a metal one layer thicker) or a wider sheet, the binding per atom of 12 clusters of four against free atoms moved by at most 0.09 eV (2%). Heaped less flat moved by at most 0.11 eV (10% of its mean size), but for one case whose new search missed the lowest heap, by 2.0 eV.", "energies_eV": {"heaped less flat, for the whole cluster (positive if flat is lower)": {"r²SCAN+rVV10": 1.2, "RPBE": 1.13, "PBEsol": 1.19}, "binding per atom, against lone adatoms": {"r²SCAN+rVV10": 0.5, "RPBE": 0.44, "PBEsol": 0.58}, "binding of the last atom, against a lone adatom": {"r²SCAN+rVV10": 0.53, "RPBE": 0.43, "PBEsol": 0.61}, "energy per atom over the bulk metal": {"r²SCAN+rVV10": 0.64, "RPBE": 0.52, "PBEsol": 0.71}, "binding per atom, against free atoms": {"r²SCAN+rVV10": 5.35, "RPBE": 5.13, "PBEsol": 6.41}, "binding against two clusters, of 3 and 2 atoms": {"r²SCAN+rVV10": 0.92, "RPBE": 0.78, "PBEsol": 1.08}}, "agreement_on_the_sign": {"heaped less flat, for the whole cluster (positive if flat is lower)": "all 3 methods agree", "binding per atom, against lone adatoms": "all 3 methods agree"}, "structures_in_r²SCAN+rVV10": {"surface_cell_ang": [[11.41, -8.07], [7.61, 10.76]], "flat": {"shape": "planar", "raised_atoms": 0, "distances_between_neighbours_ang": [2.42, 2.42, 2.59, 2.67, 2.8, 2.96, 3.02], "each_atom's_nearest_in_the_slab_ang": ["Ta 2.61, Ta 2.70", "Ta 2.59, Ta 2.67", "Ta 2.61, Ta 2.63, Ta 2.96", "Ta 2.55, Ta 2.73", "Ta 2.45, Ta 2.58"], "heights_over_the_clean_slab's_highest_atom_but_H_ang": [2.05, 2.06, 2.11, 2.01, 1.83], "largest_move_of_a_slab_atom_but_H_ang": 0.13, "bader_charge_e": -1.65, "atoms'_Hirshfeld_moments_muB": [0.0, 0.0, 0.0, 0.0, 0.0], "moment_of_the_cell_muB": 0.0, "work_function_eV": 4.37, "binding_within_the_cluster_lifted_off_and_frozen_eV": 8.08, "binding_of_that_frozen_cluster_to_the_slab_eV": 18.65, "distance_to_its_periodic_image_ang": 8.9, "atoms_from_its_middle_ang": ["Mo 0.82 0.45 0.04", "Mo -1.60 0.50 0.05", "Mo 1.64 -2.01 0.09", "Mo -0.78 -2.04 0.00", "Mo -0.08 3.09 -0.18"], "nearest_slab_atoms_ang": ["Ta -0.98 1.83 -2.08", "Ta 0.03 -0.83 -2.10", "Ta 1.01 4.57 -2.00", "Ta 0.98 -3.53 -1.93", "Ta 2.88 -0.86 -1.92", "Ta -2.85 -0.79 -1.92", "Ta 1.95 1.88 -1.95", "Ta -1.89 -3.53 -2.01", "Ta -1.87 4.57 -1.90", "Ta -3.87 1.92 -1.96", "Ta 3.86 -3.53 -1.95"]}, "heaped": {"shape": "three-dimensional", "raised_atoms": 1, "distances_between_neighbours_ang": [2.33, 2.33, 2.52, 2.52, 3.04, 3.04, 3.04, 3.04], "each_atom's_nearest_in_the_slab_ang": ["Ta 2.48, Ta 2.67", "Ta 2.58, Ta 2.58", "Ta 2.58, Ta 2.58", "Ta 2.48, Ta 2.67", "Ta 2.97"], "heights_over_the_clean_slab's_highest_atom_but_H_ang": [1.9, 2.05, 2.05, 1.9, 3.1], "largest_move_of_a_slab_atom_but_H_ang": 0.18, "bader_charge_e": -1.33, "atoms'_Hirshfeld_moments_muB": [0.0, 0.0, 0.0, 0.0, 0.0], "moment_of_the_cell_muB": 0.0, "work_function_eV": 4.26, "binding_within_the_cluster_lifted_off_and_frozen_eV": 7.65, "binding_of_that_frozen_cluster_to_the_slab_eV": 17.88, "distance_to_its_periodic_image_ang": 9.2, "atoms_from_its_middle_ang": ["Mo 1.15 1.63 -0.30", "Mo -1.87 1.32 -0.15", "Mo 1.87 -1.32 -0.15", "Mo -1.15 -1.63 -0.30", "Mo 0.00 0.00 0.90"], "nearest_slab_atoms_ang": ["Ta 1.95 2.76 -2.36", "Ta -1.95 -2.76 -2.36", "Ta 2.89 0.01 -2.10", "Ta 0.95 -2.73 -2.10", "Ta -0.95 2.73 -2.10", "Ta -2.90 -0.01 -2.10", "Ta 0.00 0.00 -2.07", "Ta 3.81 -2.70 -2.11", "Ta -3.81 2.70 -2.11"]}}, "lone_adatom": {"binding_against_the_free_atom_eV": {"r²SCAN+rVV10": 4.85, "RPBE": 4.7, "PBEsol": 5.83}, "in_r²SCAN+rVV10": {"each_atom's_nearest_in_the_slab_ang": ["Ta 2.46, Ta 2.46, Ta 2.80, Ta 2.80"], "heights_over_the_clean_slab's_highest_atom_but_H_ang": [1.67], "largest_move_of_a_slab_atom_but_H_ang": 0.11, "bader_charge_e": -0.53, "atoms'_Hirshfeld_moments_muB": [0.0], "moment_of_the_cell_muB": 0.0, "work_function_eV": 4.74}}, "free_atom's_unpaired_electrons": {"r²SCAN+rVV10": 6.0, "RPBE": 6.0, "PBEsol": 6.0}, "bulk_metal_cohesive_energy_eV": {"r²SCAN+rVV10": 5.99, "RPBE": 5.65, "PBEsol": 7.12}, "clean_slab_in_r²SCAN+rVV10": {"work_function_eV": 4.99}, "other_runs": "Those of the lone adatom, the clean slab and the other references are in this pair's record of two atoms, and each smaller cluster's in its own.", "run_times": ["search for a cluster's structures on the learned potential PET-MAD-S v1.6.0 (101 atoms): 788 s on 8 vCPUs (AMD EPYC).", "search for a cluster's structures on the learned potential PET-OMat-S v1.0.0 (101 atoms): 418 s on 8 vCPUs (AMD EPYC).", "r²SCAN+rVV10 points of a first look at a cluster (first steps chosen on PET-MAD-S v1.6.0, corrected to them), in the DFT code, 9 runs (101 atoms): 328 to 605 s each on 32 vCPUs (AMD EPYC).", "r²SCAN+rVV10 points of a first look at a cluster (first steps chosen on PET-OMat-S v1.0.0, corrected to them), in the DFT code, 4 runs (101 atoms): 375 to 499 s each on 32 vCPUs (AMD EPYC).", "r²SCAN+rVV10 points that relax a cluster (first steps chosen on PET-MAD-S v1.6.0, corrected to them), in the DFT code, 2 runs (101 atoms): 299 to 528 s each on 8 vCPUs (AMD EPYC).", "r²SCAN+rVV10 points that relax a cluster (first steps chosen on PET-OMat-S v1.0.0, corrected to them), in the DFT code (101 atoms): 480 s on 8 vCPUs (AMD EPYC).", "r²SCAN+rVV10 points that relax a cluster, with the search for lower states (first steps chosen on PET-OMat-S v1.0.0, corrected to them), in the DFT code, 2 runs (101 atoms): 1,314 to 2,043 s each on 32 vCPUs (AMD EPYC, Intel Xeon).", "r²SCAN+rVV10 points that relax a cluster, with the search for lower states (first steps chosen on PET-MAD-S v1.6.0, corrected to them), in the DFT code (101 atoms): 1,196 s on 32 vCPUs (AMD EPYC).", "RPBE points that relax a cluster, with the search for lower states (first steps chosen on PET-OMat-S v1.0.0, corrected to them), in the DFT code, 2 runs (101 atoms): 722 to 792 s each on 32 vCPUs (AMD EPYC, Intel Xeon).", "PBEsol points that relax a cluster, with the search for lower states (first steps chosen on PET-OMat-S v1.0.0, corrected to them), in the DFT code, 2 runs (101 atoms): 597 to 767 s each on 32 vCPUs (AMD EPYC, Intel Xeon).", "r²SCAN+rVV10 single points of a cluster lifted off its slab, with the search for lower states, in the DFT code, 2 runs (5 atoms): 159 to 291 s each on 8 vCPUs (AMD EPYC)."]}